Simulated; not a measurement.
{"series": "Adsorption of ZrCl4 on H-ended (100) faces, beyond DFT", "what_changes": "the semiconductor", "about": "These values are gathered from the members' own records, and the series may have further members that aren't given here. A pair of members is compared in the methods that have both. The methods disagree on it if two put it in opposite orders, each by more than any stated margin, and it's otherwise too close to tell if one is within that margin. Signs are counted likewise. A percentage is null where the mean size is within the margin. Agreement between methods doesn't show that they're right.", "quantities": [{"quantity": "adsorption energy, in eV", "methods_and_checks": ["Plane-wave PAW DFT, with one adsorbate in a periodic slab's cell. A learned potential proposed the poses, r²SCAN+rVV10 relaxed the best, and the other functionals took its lowest structure, which they relaxed again on metals and left as it was elsewhere, so another form may be lower in them. Each value is for the lowest structure found in which the adsorbate stays whole, counted from the clean slab and the free adsorbate, and is negative for binding. A member that reacted in every start, or in effect in its lowest structure, is missing. Reactions weren't searched for and no barrier was calculated, so a member with no remark on a lower product may be only metastable too. Members can also differ in their cell, as each one's coverage shows, and unlike surfaces in their slab's thickness and in how fully they're ended. The methods beyond DFT are single points on r²SCAN+rVV10's structures. The RPA takes the whole slab and PBEsol's orbitals, and rSE adds renormalised single excitations. A CCSD(T)-corrected value is RPA+rSE's on the slab, or failing that r²SCAN+rVV10's, plus CCSD(T)'s difference from it on a capped cluster."], "members": [{"member": "Si(100)-(2×1), with one H on each dimer atom", "note": "0.8 per nm²; Zr bonded to the surface's H at 2.34 Å; in r²SCAN+rVV10 its class is unchecked against measurements; in CCSD(T) its class is unchecked against measurements", "CCSD(T)-corrected": -0.53, "RPA+rSE": -0.56, "RPA": -0.41, "r²SCAN+rVV10": -0.47, "rev-vdW-DF2": -0.44, "RPBE-D3": -0.44, "HSE06-D3": -0.71, "ωB97M-V": -0.59}, {"member": "Si₀.₅Ge₀.₅(100)-(2×1), with one H on each dimer atom", "note": "0.8 per nm²; Zr bonded to the surface's H at 2.35 Å; in r²SCAN+rVV10 its class is unchecked against measurements; in RPA+rSE its class is unchecked against measurements", "RPA+rSE": -0.63, "RPA": -0.46, "r²SCAN+rVV10": -0.52, "rev-vdW-DF2": -0.46, "RPBE-D3": -0.5, "HSE06-D3": -0.77, "ωB97M-V": -0.65}], "agreement": {"margin": 0.05, "all methods": {"on_each_member's_sign": {"agree": 2, "disagree": 0}, "on_each_pair's_order": {"agree": 0, "disagree": 0, "too_close_to_tell": 1}}, "RPA against RPA+rSE": {"on_each_member's_sign": {"agree": 2, "disagree": 0}, "on_each_pair's_order": {"agree": 0, "disagree": 0, "too_close_to_tell": 1}, "mean_difference": 0.16, "mean_absolute_difference_as_percent_of_the_mean_size": 26.9, "mean_absolute_difference_in_changes_between_members_as_percent_of_their_mean_size": 28.6}, "r²SCAN+rVV10 against RPA+rSE": {"on_each_member's_sign": {"agree": 2, "disagree": 0}, "on_each_pair's_order": {"agree": 0, "disagree": 0, "too_close_to_tell": 1}, "mean_difference": 0.1, "mean_absolute_difference_as_percent_of_the_mean_size": 16.8, "mean_absolute_difference_in_changes_between_members_as_percent_of_their_mean_size": 28.6}, "rev-vdW-DF2 against RPA+rSE": {"on_each_member's_sign": {"agree": 2, "disagree": 0}, "on_each_pair's_order": {"agree": 0, "disagree": 0, "too_close_to_tell": 1}, "mean_difference": 0.145, "mean_absolute_difference_as_percent_of_the_mean_size": 24.4, "mean_absolute_difference_in_changes_between_members_as_percent_of_their_mean_size": 71.4}, "RPBE-D3 against RPA+rSE": {"on_each_member's_sign": {"agree": 2, "disagree": 0}, "on_each_pair's_order": {"agree": 1, "disagree": 0}, "mean_difference": 0.125, "mean_absolute_difference_as_percent_of_the_mean_size": 21.0, "mean_absolute_difference_in_changes_between_members_as_percent_of_their_mean_size": 14.3}, "HSE06-D3 against RPA+rSE": {"on_each_member's_sign": {"agree": 2, "disagree": 0}, "on_each_pair's_order": {"agree": 1, "disagree": 0}, "mean_difference": -0.145, "mean_absolute_difference_as_percent_of_the_mean_size": 24.4, "mean_absolute_difference_in_changes_between_members_as_percent_of_their_mean_size": 14.3}, "ωB97M-V against RPA+rSE": {"on_each_member's_sign": {"agree": 2, "disagree": 0}, "on_each_pair's_order": {"agree": 1, "disagree": 0}, "mean_difference": -0.025, "mean_absolute_difference_as_percent_of_the_mean_size": 4.2, "mean_absolute_difference_in_changes_between_members_as_percent_of_their_mean_size": 14.3}}}]}